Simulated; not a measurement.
{"formula": "LuCmTe3", "space_group": "Cmcm", "property": "magnetic ground state among collinear orders", "method": {"name": "r²SCAN+rVV10", "program": "dft", "known_error": "On compounds of Ce, Yb and the actinides in our tests, it told rightly whether a magnet has a net moment or is an antiferromagnet in 29 of 41, and gave moments to 30 of 43 that have no magnetic order."}, "notes": ["The moments are spins alone, and a site's is that within a sphere whose radius is about 0.4 of its atom's shortest bond.", "The values with spin–orbit coupling rest on a further run, with no atom moved and the spins started along c. All the others leave it out.", "Nearly all the compounds of Cm from which the hull is built are copies of like elements' compounds, so a missing competing phase is likelier than usual.", "The ground state's band edges weren't searched for again with spin–orbit coupling, so its gap with that may be too wide. The ground state's two gaps alone don't show whether spin–orbit coupling has inverted the bands.", "With spin–orbit coupling a gap in r²SCAN+rVV10 is usually too narrow, unless the bands are inverted, so it needn't be nearer the real one than the gap without."], "caution": "Some of these results are doubtful; see the notes after them.", "structure": {"cell": {"a": 4.231, "b": 13.953, "c": 10.622}, "sites": [["Lu", "4a", 0, 0, 0], ["Cm", "4c", 0, 0.2486, 0.25], ["Te", "4c", 0, 0.9112, 0.25], ["Te", "8f", 0, 0.3544, 0.5626]], "relaxed_in": "r²SCAN+rVV10", "starting_structure": "a guess, made by putting other elements into another crystal's structure, with its cell estimated from like compounds, by learned potentials and a fit to DFT's volumes"}, "values": {"magnetic_order": "antiferromagnetic", "kind_of_order_is_decided_in_this_method": false, "net_moment_μB_per_formula_unit": 0.0, "site_moments_μB": {"Cm": [6.86, -6.86]}, "with_spin_orbit": {"sizes_of_spin_moments_μB": {"Cm": 6.7}}, "without_it_on_the_same_k_points": {"sizes_of_spin_moments_μB": {"Cm": 6.86}}, "list_of_orders": [{"order": "the ground state's order (spins opposed in none of the Cm–Cm pairs at 4.23 Å, none at 5.72 Å and all at 7.29 Å)", "energy_meV_per_magnetic_atom": -0.5}, {"order": "parallel spins", "energy_meV_per_magnetic_atom": 0}, {"order": "spins opposed in none of the Cm–Cm pairs at 4.23 Å, half at 5.72 Å and none at 7.29 Å", "energy_meV_per_magnetic_atom": 0.6}, {"order": "spins opposed in none of the Cm–Cm pairs at 4.23 Å, half at 5.72 Å and all at 7.29 Å", "energy_meV_per_magnetic_atom": 1.0}, {"order": "spins opposed in all of the Cm–Cm pairs at 4.23 Å, half at 5.72 Å and half at 7.29 Å", "energy_meV_per_magnetic_atom": 1.9}]}, "ground_state": {"method": "r²SCAN+rVV10", "program": "dft", "energy_above_hull_meV_per_atom": 14}, "notes_on_the_results": {"notes": ["By their coarse meshes of k-points, the list's energies can be several meV off.", "The magnetic order is undecided, since the lowest states are too close to rank with confidence. One of them has a net moment of 7.0 μB per formula unit, and the values are for another. Spins are parallel out to 5.72 Å, and opposed in all of the Cm–Cm pairs at 7.29 Å and in none at 8.28 Å. The spins form alternating (010) layers, 7.0 Å apart.", "This is the lowest state found from seven collinear starts. The list's distances and energies, per Cm, are from rougher runs with fewer k-points, on the structure relaxed from parallel spins. With the full k-points, and relaxed only where that promised a gain, this state lies 0.5 meV per Cm below parallel spins. Relaxing this order promised next to no gain, so its structure is the one to which the parallel start relaxed. The gap depends on the order: in r²SCAN+rVV10 and on the same k-points, another state, with a net moment of 7.0 μB per formula unit, has a gap that is 0.07 eV narrower. The list leaves out further states, from +1.7 up.", "In r²SCAN+rVV10, a gap as narrow as this crystal's is often half the real one, or less."]}}